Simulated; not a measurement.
{"material": "amorphous Si₈₀Sc₂₀ oxide", "family": "silicate, aluminate and oxynitride glasses", "design": {"Al": 0, "Mg": 0, "Sr": 0, "La": 0, "Y": 0, "Sc": 20, "Ta": 0, "Ti": 0, "nitrogen": 0}, "nominal_atomic_percent": {"Si": 27.59, "Sc": 6.9, "O": 65.52}, "method": "One small cell of this glass, which a learned potential quenched from the melt. r²SCAN in the DFT code relaxed the atoms without spin, in a cell whose volume the potential had set, and HSE06 was run on the result. A gap lies between a cell's highest filled and lowest empty levels at Γ, so tail and defect states count. The formation energy is from the elements' crystals and O₂ and N₂ molecules, with no correction. The quench is many orders of magnitude faster than any real melt's, and the glass has no hydrogen or pores, so a deposited film may be denser or lighter. This composition may crystallise or unmix when it is really melted.", "check_against_measurements": "None of these values has been checked against measurements.", "atoms_in_the_cell": {"O": 53, "Sc": 6, "Si": 22}, "shows_crystalline_order": false, "formation_energy_ev_per_atom": -3.04, "r2scan_gap_ev": 4.772, "hse06_gap_ev": 5.998, "relaxation": {"converged": true, "steps": 7, "energy_change_ev": -0.116, "largest_force_left_ev_per_angstrom": 0.027}, "structure_from_the_learned_potential": {"cubic_cell_side_angstrom": 10.619, "positions_angstrom": {"O": [[4.29, 9.262, 1.077], [6.54, 10.208, 0.055], [6.443, 7.7, 0.676], [9.433, 1.194, 4.299], [5.524, 8.482, 4.771], [2.963, 7.247, 8.472], [3.417, 3.859, 6.084], [7.733, 3.767, 8.134], [0.91, 8.678, 7.347], [6.864, 2.281, 0.556], [0.832, 3.464, 5.341], [9.01, 4.244, 4.717], [8.097, 3.589, 2.472], [8.933, 0.732, 0.242], [1.875, 1.699, 9.937], [4.79, 5.417, 7.69], [9.98, 5.007, 8.147], [7.82, 6.153, 9.241], [7.148, 1.262, 8.8], [8.51, 6.099, 2.843], [6.568, 4.893, 0.793], [8.823, 4.022, 10.471], [7.308, 10.409, 5.096], [3.088, 8.148, 5.965], [0.137, 10.493, 9.014], [5.618, 7.855, 8.388], [5.625, 2.855, 7.131], [0.562, 5.38, 1.96], [9.705, 10.413, 6.493], [3.496, 3.325, 8.628], [8.204, 8.305, 4.051], [4.973, 6.212, 2.219], [4.087, 6.299, 4.517], [0.198, 6.958, 10.447], [6.518, 5.16, 4.182], [3.902, 0.707, 8.987], [1.356, 4.343, 10.335], [0.215, 2.693, 1.69], [2.512, 3.71, 2.069], [10.335, 7.831, 2.401], [2.16, 1.776, 7.031], [4.586, 3.799, 3.433], [8.969, 8.666, 8.252], [2.741, 2.097, 4.266], [4.022, 1.581, 1.954], [4.6, 6.209, 10.199], [6.454, 9.609, 2.641], [2.157, 7.497, 1.452], [3.258, 8.743, 3.433], [1.948, 10.152, 1.259], [1.387, 6.146, 6.949], [7.993, 1.849, 6.412], [10.162, 6.721, 4.868]], "Sc": [[10.445, 5.172, 6.035], [3.483, 0.638, 0.328], [0.292, 0.694, 0.133], [10.133, 2.813, 3.654], [1.025, 5.794, 9.102], [7.406, 8.02, 9.169]], "Si": [[2.077, 7.619, 7.09], [8.598, 4.786, 9.007], [5.943, 9.201, 1.188], [7.109, 2.39, 7.623], [3.479, 2.735, 2.917], [2.276, 2.766, 5.699], [2.821, 8.896, 1.873], [7.617, 3.677, 0.892], [5.002, 5.333, 3.6], [4.538, 6.715, 8.64], [0.615, 6.919, 1.373], [9.366, 7.279, 3.599], [5.658, 6.202, 0.776], [7.973, 4.799, 3.611], [4.391, 3.885, 7.385], [1.142, 3.991, 1.26], [3.998, 7.923, 4.646], [6.869, 9.181, 4.173], [10.225, 9.581, 7.813], [8.641, 0.609, 5.582], [2.804, 1.825, 8.57], [7.438, 0.972, 10.375]]}}, "structure_relaxed_by_dft": {"cubic_cell_side_angstrom": 10.619, "positions_angstrom": {"O": [[4.3, 9.243, 1.046], [6.535, 10.22, 0.071], [6.454, 7.692, 0.634], [9.404, 1.18, 4.306], [5.559, 8.427, 4.798], [2.923, 7.258, 8.477], [3.438, 3.856, 6.061], [7.765, 3.767, 8.126], [0.853, 8.601, 7.274], [6.913, 2.264, 0.563], [0.834, 3.461, 5.353], [9.016, 4.254, 4.726], [8.085, 3.613, 2.48], [8.959, 0.665, 0.198], [1.874, 1.643, 9.921], [4.759, 5.454, 7.678], [9.98, 5.062, 8.18], [7.777, 6.143, 9.246], [7.173, 1.26, 8.801], [8.531, 6.112, 2.858], [6.537, 4.864, 0.769], [8.819, 4.043, 10.482], [7.264, 10.418, 5.088], [3.106, 8.136, 5.964], [0.177, 10.394, 8.968], [5.568, 7.894, 8.38], [5.589, 2.874, 7.221], [0.566, 5.398, 2.021], [9.65, 10.419, 6.497], [3.407, 3.397, 8.614], [8.236, 8.331, 4.066], [4.992, 6.235, 2.214], [4.074, 6.291, 4.497], [0.242, 6.958, 10.476], [6.522, 5.194, 4.186], [3.982, 0.83, 9.003], [1.29, 4.334, 10.372], [0.206, 2.734, 1.789], [2.538, 3.757, 2.047], [10.355, 7.855, 2.418], [2.198, 1.771, 7.016], [4.617, 3.796, 3.415], [8.928, 8.657, 8.236], [2.728, 2.128, 4.236], [4.021, 1.612, 1.917], [4.577, 6.209, 10.191], [6.44, 9.549, 2.638], [2.182, 7.488, 1.495], [3.316, 8.762, 3.43], [1.977, 10.131, 1.247], [1.427, 6.086, 6.931], [7.934, 1.856, 6.397], [10.163, 6.741, 4.891]], "Sc": [[10.449, 5.193, 6.048], [3.514, 0.635, 0.303], [0.306, 0.577, 0.058], [10.139, 2.807, 3.709], [1.046, 5.778, 9.143], [7.38, 8.0, 9.135]], "Si": [[2.065, 7.577, 7.06], [8.6, 4.797, 9.022], [5.946, 9.18, 1.175], [7.086, 2.402, 7.641], [3.479, 2.757, 2.893], [2.291, 2.767, 5.687], [2.85, 8.893, 1.878], [7.623, 3.677, 0.901], [5.012, 5.338, 3.587], [4.505, 6.744, 8.64], [0.639, 6.918, 1.414], [9.381, 7.289, 3.606], [5.658, 6.197, 0.756], [7.979, 4.812, 3.619], [4.357, 3.917, 7.399], [1.119, 4.008, 1.312], [4.019, 7.915, 4.647], [6.869, 9.164, 4.174], [10.194, 9.527, 7.757], [8.595, 0.617, 5.583], [2.817, 1.856, 8.567], [7.467, 0.962, 10.369]]}}, "run_times": ["a learned potential's quench at 7 K/ps in LAMMPS, 4 melts to a run, 4 runs (400 to 403 atoms): 4,394 to 4,517 s each on 4 vCPUs (AMD EPYC).", "a learned potential's quench of 6 small cells in LAMMPS (81 atoms): 215 s on 4 vCPUs (AMD EPYC).", "r²SCAN relaxation, 6 runs (79 to 81 atoms): 36 to 144 s each on 16 vCPUs (AMD EPYC, Intel Xeon).", "r²SCAN single point, 6 runs (79 to 81 atoms): 6 to 30 s each on 16 vCPUs (AMD EPYC, Intel Xeon).", "HSE06 single point, 6 runs (79 to 81 atoms): 28 to 114 s each on 16 vCPUs (AMD EPYC, Intel Xeon)."]}